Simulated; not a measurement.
{"subject": "Diffusion of Mo along the coincidence interface of Ru(0001) with Si-terminated 3C-SiC(111)", "series": ["Solutes and the host's own atoms diffusing along the coincidence interface of Ru(0001) with Si-terminated 3C-SiC(111), in which the moving element changes", "Diffusion of Mo along interfaces of Ru (hcp), in which the liner or cap changes"], "method": "Plane-wave PAW r²SCAN, at a cutoff of 450 eV, with no spin–orbit coupling, zero-point energy, tunnelling or entropy. The periodic cell has 156 sites and one defect, 9.4 Å from its images. Its size is fixed, as are the atoms at its second interface, 14.8 Å away through the Ru and 10.3 Å on the other side. The perfect crystal's cell has 96 sites, and meshes that are about as dense. A learned potential proposed the defect's forms and the hops between them, some of several atoms at once, from 4.5 Å into the Ru, where heights are negative, to 1.0 Å beyond the interface. The guest wasn't tried on the sites of the SiC or inside that, where it may lie lower. An optimiser of ours then relaxed on r²SCAN's forces the forms that might be lowest, and the forms and saddles of the lowest routes, aiming at 0.03 eV/Å, on 6 k-points and with a Gaussian smearing of 0.25 eV. Those runs had no spin. Hops in which atoms pass from site to site in a ring round the cell were left out. Each relaxed hop was traced from end to end, in steps that move no atom by more than about 1 Å, so a short one may have no points but its ends and its top. No frequencies were calculated. Each energy is a single point on 31 k-points, with a search for lower electronic states, extrapolated from a smearing of 0.15 eV. There the program solves a few k-points and interpolates to the rest, and the search's trials take a coarser mesh. The other methods are such single points on r²SCAN's deciding structures, on 31 k-points, scaled to their own volume of Ru: PBEsol (390 eV, lengths × 0.9954) and RPBE (390 eV, lengths × 1.0116). Lengths, charges and moments are r²SCAN's. A route is a chain of hops that carries Mo on without end, at least partly along the named direction, and its migration barrier is its highest point over that defect's lowest form. A guest and its vacancy or extra atom travel together, within about half the cell's width, so routes on which they part are left out. Each activation energy counts from the lowest state in its own cell, so where the interface binds the mover it can have a higher one than the crystal and still carry more. An activation energy adds the cost of forming that defect from the lowest state of Mo in the same cell, with the host's atoms taken from or given to the perfect crystal.", "known_errors": "In random cases without a gap, a second search, twice as hard and on another potential, changed the easiest direction's value by 0.03 eV on average (2% of the mean value), and by over 0.1 eV in 4 of 32, and the other direction's by 0.02 eV on average (1% of the mean value), and by over 0.1 eV in 3 of 32. In tests, mostly of metals' grain boundaries, a new search in a cell of about twice the area changed the easiest direction's value by 0.15 eV on average (8% of the mean value), and by over 0.1 eV in 7 of 12, and the other direction's by 0.13 eV on average (6% of the mean value), and by over 0.1 eV in 3 of 11. One ordered boundary or interface at 0 K isn't a real one, which is more disordered and has many routes.", "lab_check": "This sort missed its lab check, of activation energies along wires' interfaces. Differences between liners or caps were off by 0.39 eV, or 128% of their measured size. Real liners and caps are often amorphous, and ours are crystals.", "clean_interface": {"method": "r²SCAN", "surface_cells_of_wire_and_partner": [4, 3], "angle_between_their_shortest_lattice_vectors_deg": 30.0, "wire_strain_percent": 0, "partner_principal_strains_percent": [1.4, 1.4], "wire_thickness_A": 14.8, "partner_thickness_A": 10.3, "wire_atoms_in_a_full_layer": 12, "wire_atoms_added_at_the_interface": 0, "wires_outer_layers": [{"atoms": 12, "spacing_from_the_partners_first_layer_A": 2.27}], "pairs_across_the_interface": {"Ru-C": {"shortest_A": 2.71}, "Ru-Si": {"shortest_A": 2.44, "within_3.08_A": {"pairs_per_nm2": 23.7, "mean_A": 2.65}}}, "work_of_separation_J_m2": 4.11, "work_of_parting_one_layer_within_the_wire_J_m2": 5.15, "found_by": "learned potentials' searches over translations and the number of the wire's atoms, with the lowest forms relaxed in r²SCAN. The orientation and termination were chosen, and the interface was kept sharp."}, "in_the_perfect_crystal": [{"defect": "Mo on a site", "searched": {"PET-MAD": {"starts": 5, "forms": 1}, "r²SCAN": {"forms": 1}}, "forms": [{"form": "A", "Mo": {"neighbours_A": {"Ru": [2.65, 2.65, 2.65, 2.65, 2.65, 2.65, 2.72, 2.72, 2.72, 2.72, 2.72, 2.72]}, "next_atom_beyond_those_A": 3.78, "Voronoi_volume_A3": 13.7, "from_the_nearest_Ru_site_A": 0.0, "Bader_charge_e": 0.85}, "over_the_lowest_form_eV": {"r²SCAN": 0.0}}], "lowest_form_over_the_lowest_state_of_Mo_here_eV": {"r²SCAN": 0.0, "PBEsol": 0.0, "RPBE": 0.0}}, {"defect": "Mo in place of Ru, with one Ru vacancy", "searched": {"PET-MAD": {"starts": 40, "forms": 15, "paths": 56}, "r²SCAN": {"forms": 11, "paths": 4, "further_tops_looked_at": 10}}, "forms": [{"form": "A", "Mo": {"neighbours_A": {"Ru": [2.64, 2.65, 2.65, 2.66, 2.67, 2.68, 2.69, 2.71, 2.71, 2.72, 2.73, 2.73]}, "next_atom_beyond_those_A": 3.76, "Voronoi_volume_A3": 13.7, "from_the_nearest_Ru_site_A": 0.03, "Bader_charge_e": 0.86}, "emptiest_Ru_site_before_it_was_emptied": {"neighbours_A": {"Ru": [2.64, 2.64, 2.64, 2.64, 2.64, 2.64, 2.7, 2.7, 2.7, 2.7, 2.7, 2.7]}, "next_atom_beyond_those_A": 3.78, "Voronoi_volume_A3": 13.5}, "nearest_atom_to_that_site_now_A": 2.59, "Mo_to_that_A": 5.02, "over_the_lowest_form_eV": {"r²SCAN": 0.0}}, {"form": "B", "Mo": {"neighbours_A": {"Ru": [2.65, 2.65, 2.65, 2.65, 2.65, 2.65, 2.72, 2.72, 2.72, 2.72, 2.74, 2.74]}, "next_atom_beyond_those_A": 3.77, "Voronoi_volume_A3": 13.7, "from_the_nearest_Ru_site_A": 0.0, "Bader_charge_e": 0.87}, "emptiest_Ru_site_before_it_was_emptied": {"neighbours_A": {"Ru": [2.64, 2.64, 2.64, 2.64, 2.64, 2.64, 2.7, 2.7, 2.7, 2.7, 2.7, 2.7]}, "next_atom_beyond_those_A": 3.78, "Voronoi_volume_A3": 13.5}, "nearest_atom_to_that_site_now_A": 2.61, "Mo_to_that_A": 5.41, "over_the_lowest_form_eV": {"r²SCAN": 0.0}}, {"form": "C", "Mo": {"neighbours_A": {"Ru": [2.62, 2.62, 2.63, 2.63, 2.68, 2.69, 2.69, 2.72, 2.72, 2.78, 2.78]}, "next_atom_beyond_those_A": 3.71, "Voronoi_volume_A3": 14.9, "from_the_nearest_Ru_site_A": 0.09, "Bader_charge_e": 0.83}, "emptiest_Ru_site_before_it_was_emptied": {"neighbours_A": {"Ru": [2.64, 2.64, 2.64, 2.64, 2.64, 2.64, 2.7, 2.7, 2.7, 2.7, 2.7, 2.7]}, "next_atom_beyond_those_A": 3.78, "Voronoi_volume_A3": 13.5}, "nearest_atom_to_that_site_now_A": 2.55, "Mo_to_that_A": 2.55, "over_the_lowest_form_eV": {"r²SCAN": 0.02}}, {"form": "D", "Mo": {"neighbours_A": {"Ru": [2.65, 2.65, 2.65, 2.65, 2.65, 2.65, 2.71, 2.72, 2.72, 2.72, 2.72, 2.76]}, "next_atom_beyond_those_A": 3.77, "Voronoi_volume_A3": 13.7, "from_the_nearest_Ru_site_A": 0.01, "Bader_charge_e": 0.85}, "emptiest_Ru_site_before_it_was_emptied": {"neighbours_A": {"Ru": [2.64, 2.64, 2.64, 2.64, 2.64, 2.64, 2.7, 2.7, 2.7, 2.7, 2.7, 2.7]}, "next_atom_beyond_those_A": 3.78, "Voronoi_volume_A3": 13.5}, "nearest_atom_to_that_site_now_A": 2.6, "Mo_to_that_A": 4.65, "over_the_lowest_form_eV": {"r²SCAN": 0.07}}, {"form": "E", "Mo": {"neighbours_A": {"Ru": [2.65, 2.65, 2.65, 2.65, 2.65, 2.65, 2.72, 2.72, 2.72, 2.72, 2.73, 2.73]}, "next_atom_beyond_those_A": 3.78, "Voronoi_volume_A3": 13.7, "from_the_nearest_Ru_site_A": 0.0, "Bader_charge_e": 0.85}, "emptiest_Ru_site_before_it_was_emptied": {"neighbours_A": {"Ru": [2.64, 2.64, 2.64, 2.64, 2.64, 2.64, 2.7, 2.7, 2.7, 2.7, 2.7, 2.7]}, "next_atom_beyond_those_A": 3.78, "Voronoi_volume_A3": 13.5}, "nearest_atom_to_that_site_now_A": 2.61, "Mo_to_that_A": 6.02, "over_the_lowest_form_eV": {"r²SCAN": 0.08}}], "lowest_form_over_the_lowest_state_of_Mo_here_eV": {"r²SCAN": 2.81, "PBEsol": 3.04, "RPBE": 2.65}, "main_hops": [{"hop": 1, "between_forms": ["C", "C"], "atoms_that_move_A": [["Mo", 2.46]], "Mo_at_the_top": {"neighbours_A": {"Ru": [2.44, 2.45, 2.45, 2.45]}, "next_atom_beyond_those_A": 2.99, "Voronoi_volume_A3": 17.3, "Bader_charge_e": 0.84}, "top_over_its_two_ends_eV": {"r²SCAN": [1.59, 1.59]}, "top_over_the_lowest_form_eV": {"r²SCAN": 1.61}}, {"hop": 2, "between_forms": ["C", "D"], "atoms_that_move_A": [["Ru", 2.67]], "Ru_at_the_top": {"neighbours_A": {"Ru": [2.39, 2.44, 2.44, 2.54, 2.8, 2.81, 2.84, 2.84]}, "next_atom_beyond_those_A": 3.45, "Voronoi_volume_A3": 16.7, "Bader_charge_e": 0.08}, "top_over_its_two_ends_eV": {"r²SCAN": [2.31, 2.27]}, "top_over_the_lowest_form_eV": {"r²SCAN": 2.34}}, {"hop": 3, "between_forms": ["E", "B"], "atoms_that_move_A": [["Ru", 2.58]], "Ru_at_the_top": {"neighbours_A": {"Ru": [2.45, 2.45, 2.45, 2.45]}, "next_atom_beyond_those_A": 2.94, "Voronoi_volume_A3": 17.2, "Bader_charge_e": 0.08}, "top_over_its_two_ends_eV": {"r²SCAN": [2.3, 2.37]}, "top_over_the_lowest_form_eV": {"r²SCAN": 2.37}}, {"hop": 4, "between_forms": ["E", "D"], "atoms_that_move_A": [["Ru", 2.68]], "Ru_at_the_top": {"neighbours_A": {"Ru": [2.39, 2.44, 2.44, 2.55, 2.79, 2.81, 2.81, 2.82]}, "next_atom_beyond_those_A": 3.47, "Voronoi_volume_A3": 16.7, "Bader_charge_e": 0.09}, "top_over_its_two_ends_eV": {"r²SCAN": [2.37, 2.38]}, "top_over_the_lowest_form_eV": {"r²SCAN": 2.45}}], "lowest_route_in_any_direction": {"hops_in_a_repeat": 14, "repeat_A": 4.26, "highest_hop": 4, "migration_barrier_eV": {"r²SCAN": 2.45, "PBEsol": 2.52, "RPBE": 2.25}}}, {"defect": "Mo as an interstitial, or on a site beside an interstitial Ru atom", "not_calculated": "The learned potential put this defect's forms, and any routes that it found, over 1 eV above another's."}], "at_the_interface": [{"defect": "Mo on a site", "searched": {"PET-OMAD": {"starts": 20, "forms": 4}, "r²SCAN": {"forms": 1}}, "forms": [{"form": "A", "Mo": {"height_A": -0.94, "neighbours_A": {"C": [2.58], "Ru": [2.68, 2.68, 2.68, 2.76, 2.76, 2.76, 2.77, 2.77, 2.77], "Si": [2.81, 2.81, 2.81]}, "next_atom_beyond_those_A": 3.87, "Voronoi_volume_A3": 14.4, "from_the_nearest_Ru_site_A": 0.09, "Bader_charge_e": 0.83}, "over_the_lowest_form_eV": {"r²SCAN": 0.0}}], "lowest_form_over_the_lowest_state_of_Mo_here_eV": {"r²SCAN": 0.0, "PBEsol": 0.0, "RPBE": 0.0}}, {"defect": "Mo in place of Ru, with one Ru vacancy", "searched": {"PET-OMAD": {"starts": 88, "forms": 58, "paths": 173}, "r²SCAN": {"forms": 10, "paths": 11}}, "forms": [{"form": "A", "Mo": {"height_A": -0.98, "neighbours_A": {"C": [2.61], "Ru": [2.68, 2.68, 2.69, 2.72, 2.72, 2.73, 2.76, 2.77], "Si": [2.79, 2.83, 2.83]}, "next_atom_beyond_those_A": 3.82, "Voronoi_volume_A3": 15.6, "from_the_nearest_Ru_site_A": 0.06, "Bader_charge_e": 0.82}, "emptiest_Ru_site_before_it_was_emptied": {"height_A": -1.17, "neighbours_A": {"Si": [2.44], "Ru": [2.56, 2.59, 2.61, 2.67, 2.69, 2.69, 2.72, 2.72, 2.75]}, "next_atom_beyond_those_A": 3.34, "Voronoi_volume_A3": 14.2}, "nearest_atom_to_that_site_now_A": 2.43, "Mo_to_that_A": 2.79, "over_the_lowest_form_eV": {"r²SCAN": 0.0}}, {"form": "B", "Mo": {"height_A": -0.93, "neighbours_A": {"C": [2.57], "Ru": [2.67, 2.68, 2.69, 2.74, 2.76, 2.76, 2.76, 2.78, 2.78], "Si": [2.78, 2.79, 2.81]}, "next_atom_beyond_those_A": 3.87, "Voronoi_volume_A3": 14.3, "from_the_nearest_Ru_site_A": 0.1, "Bader_charge_e": 0.81}, "emptiest_Ru_site_before_it_was_emptied": {"height_A": -1.17, "neighbours_A": {"Si": [2.44], "Ru": [2.56, 2.59, 2.61, 2.67, 2.69, 2.69, 2.72, 2.72, 2.75]}, "next_atom_beyond_those_A": 3.34, "Voronoi_volume_A3": 14.2}, "nearest_atom_to_that_site_now_A": 2.43, "Mo_to_that_A": 4.68, "over_the_lowest_form_eV": {"r²SCAN": 0.04}}, {"form": "C", "Mo": {"height_A": -1.19, "neighbours_A": {"Ru": [2.5, 2.56, 2.58, 2.65, 2.65, 2.76, 2.82, 2.94], "Si": [2.58, 3.14]}, "next_atom_beyond_those_A": 3.22, "Voronoi_volume_A3": 15.6, "from_the_nearest_Ru_site_A": 0.24, "Bader_charge_e": 0.72}, "emptiest_Ru_site_before_it_was_emptied": {"height_A": -1.17, "neighbours_A": {"Si": [2.44], "Ru": [2.56, 2.59, 2.61, 2.67, 2.69, 2.69, 2.72, 2.72, 2.75]}, "next_atom_beyond_those_A": 3.34, "Voronoi_volume_A3": 14.2}, "nearest_atom_to_that_site_now_A": 2.44, "Mo_to_that_A": 2.45, "over_the_lowest_form_eV": {"r²SCAN": 0.65}}, {"form": "D", "Mo": {"height_A": -1.2, "neighbours_A": {"Ru": [2.55, 2.56, 2.57, 2.64, 2.69, 2.72, 2.72, 2.75, 2.76], "Si": [2.6]}, "next_atom_beyond_those_A": 3.26, "Voronoi_volume_A3": 14.4, "from_the_nearest_Ru_site_A": 0.12, "Bader_charge_e": 0.76}, "emptiest_Ru_site_before_it_was_emptied": {"height_A": -1.17, "neighbours_A": {"Si": [2.44], "Ru": [2.56, 2.59, 2.61, 2.67, 2.69, 2.69, 2.72, 2.72, 2.75]}, "next_atom_beyond_those_A": 3.34, "Voronoi_volume_A3": 14.2}, "nearest_atom_to_that_site_now_A": 2.44, "Mo_to_that_A": 5.35, "over_the_lowest_form_eV": {"r²SCAN": 0.69}}, {"form": "E", "Mo": {"height_A": -1.22, "neighbours_A": {"Ru": [2.52, 2.54, 2.57, 2.64, 2.68, 2.74, 2.75, 2.81], "Si": [2.59]}, "next_atom_beyond_those_A": 3.32, "Voronoi_volume_A3": 15.7, "from_the_nearest_Ru_site_A": 0.08, "Bader_charge_e": 0.72}, "emptiest_Ru_site_before_it_was_emptied": {"height_A": -1.17, "neighbours_A": {"Si": [2.44], "Ru": [2.56, 2.59, 2.61, 2.67, 2.69, 2.69, 2.72, 2.72, 2.75]}, "next_atom_beyond_those_A": 3.34, "Voronoi_volume_A3": 14.2}, "nearest_atom_to_that_site_now_A": 2.41, "Mo_to_that_A": 2.7, "over_the_lowest_form_eV": {"r²SCAN": 0.79}}, {"form": "F", "Mo": {"height_A": -1.2, "neighbours_A": {"Ru": [2.55, 2.55, 2.59, 2.69, 2.71, 2.71, 2.71, 2.73, 2.76], "Si": [2.57]}, "next_atom_beyond_those_A": 3.3, "Voronoi_volume_A3": 14.4, "from_the_nearest_Ru_site_A": 0.06, "Bader_charge_e": 0.7}, "emptiest_Ru_site_before_it_was_emptied": {"height_A": -1.17, "neighbours_A": {"Si": [2.44], "Ru": [2.56, 2.59, 2.61, 2.67, 2.69, 2.69, 2.72, 2.72, 2.75]}, "next_atom_beyond_those_A": 3.34, "Voronoi_volume_A3": 14.2}, "nearest_atom_to_that_site_now_A": 2.44, "Mo_to_that_A": 4.62, "over_the_lowest_form_eV": {"r²SCAN": 0.92}}], "lowest_form_over_the_lowest_state_of_Mo_here_eV": {"r²SCAN": 2.0, "PBEsol": 2.15, "RPBE": 1.91}, "main_hops": [{"hop": 1, "between_forms": ["C", "E"], "atoms_that_move_A": [["Mo", 2.46]], "Mo_at_the_top": {"height_A": -0.99, "neighbours_A": {"Ru": [2.42, 2.43, 2.54, 2.91], "Si": [2.54, 2.88], "C": [2.74]}, "next_atom_beyond_those_A": 3.05, "Voronoi_volume_A3": 17.3, "Bader_charge_e": 0.72}, "top_over_its_two_ends_eV": {"r²SCAN": [1.4, 1.26]}, "top_over_the_lowest_form_eV": {"r²SCAN": 2.05}}, {"hop": 2, "between_forms": ["C", "one that isn't listed"], "atoms_that_move_A": [["Ru", 2.75]], "Ru_at_the_top": {"height_A": -0.73, "neighbours_A": {"Si": [2.35, 2.57], "Ru": [2.46, 2.58, 2.6], "C": [2.51]}, "next_atom_beyond_those_A": 2.94, "Voronoi_volume_A3": 16.8, "Bader_charge_e": -0.27}, "top_over_the_lowest_form_eV": {"r²SCAN": 2.39}}, {"hop": 3, "between_forms": ["one that isn't listed", "one that isn't listed"], "atoms_that_move_A": [["Ru", 2.71]], "Ru_at_the_top": {"height_A": -0.72, "neighbours_A": {"Si": [2.33, 2.71, 2.82], "C": [2.46], "Ru": [2.47, 2.6, 2.62]}, "next_atom_beyond_those_A": 3.06, "Voronoi_volume_A3": 16.9, "Bader_charge_e": -0.23}, "top_over_the_lowest_form_eV": {"r²SCAN": 2.39}}, {"hop": 4, "between_forms": ["D", "F"], "atoms_that_move_A": [["Ru", 2.69]], "Ru_at_the_top": {"height_A": -0.74, "neighbours_A": {"Si": [2.31, 2.73, 2.92], "Ru": [2.45, 2.61, 2.65], "C": [2.49]}, "next_atom_beyond_those_A": 3.04, "Voronoi_volume_A3": 17.2, "Bader_charge_e": -0.26}, "top_over_its_two_ends_eV": {"r²SCAN": [1.76, 1.53]}, "top_over_the_lowest_form_eV": {"r²SCAN": 2.45}}], "lowest_route_along_[2-1-10]": {"hops_in_a_repeat": 16, "repeat_A": {"[2-1-10]": 2.7, "[01-10]": 4.68}, "highest_hop": 4, "migration_barrier_eV": {"r²SCAN": 2.45, "PBEsol": 2.41, "RPBE": 2.24}}, "lowest_route_along_[01-10]": {"hops_in_a_repeat": 16, "repeat_A": {"[2-1-10]": 2.7, "[01-10]": 4.68}, "highest_hop": 4, "migration_barrier_eV": {"r²SCAN": 2.45, "PBEsol": 2.41, "RPBE": 2.24}}}, {"defect": "Mo as an interstitial, or on a site beside an interstitial Ru atom", "not_calculated": "The learned potential put this defect's forms, and any routes that it found, over 1 eV above another's."}], "result": {"in the perfect crystal": {"carried_in_r²SCAN_by": "Mo in place of Ru, with one Ru vacancy", "activation_energy_eV": {"r²SCAN": 5.26, "PBEsol": 5.55, "RPBE": 4.9}}, "along [2-1-10]": {"carried_in_r²SCAN_by": "Mo in place of Ru, with one Ru vacancy", "activation_energy_eV": {"r²SCAN": 4.45, "PBEsol": 4.57, "RPBE": 4.15}}, "along [01-10]": {"carried_in_r²SCAN_by": "Mo in place of Ru, with one Ru vacancy", "activation_energy_eV": {"r²SCAN": 4.45, "PBEsol": 4.57, "RPBE": 4.15}}, "segregation_energy_eV_negative_if_bound": {"r²SCAN": -0.43, "PBEsol": -0.46, "RPBE": -0.37}, "easiest_top_over_the_lowest_state_in_the_perfect_crystal_eV": {"r²SCAN": 4.02, "PBEsol": 4.11, "RPBE": 3.78}, "easiest_direction_less_the_perfect_crystal_eV": {"r²SCAN": -0.81, "PBEsol": -0.98, "RPBE": -0.75}, "agreement": "The methods agree on the sign. In r²SCAN, PBEsol and RPBE the activation energy is lower along the interface. They span 0.23 eV, or 23% of the largest.", "with_the_segregation_energy_counted": {"about": "That difference plus the segregation energy is the change in the activation energy of the flux of Mo, while it's dilute and in equilibrium with the perfect crystal. A strongly bound one soon fills its sites, and then gains less.", "easiest_direction_less_the_perfect_crystal_eV": {"r²SCAN": -1.24, "PBEsol": -1.45, "RPBE": -1.12}, "agreement": "The methods agree on the sign. In r²SCAN, PBEsol and RPBE that flux has a lower activation energy along the interface. They span 0.33 eV, or 23% of the largest."}, "log10_rates": {"about": "The common logarithm of (kT/h) exp(−E/kT), per second, with that activation energy as E. The prefactor is assumed, and entropies and correlation are left out, so it may be off by a few powers of ten.", "at_100_C": {"easiest direction": {"r²SCAN": -47.2, "PBEsol": -48.8, "RPBE": -43.2, "spread": 5.6}, "perfect crystal": {"r²SCAN": -58.2, "PBEsol": -62.1, "RPBE": -53.3, "spread": 8.8}}, "at_400_C": {"easiest direction": {"r²SCAN": -20.2, "PBEsol": -21.1, "RPBE": -17.9, "spread": 3.2}, "perfect crystal": {"r²SCAN": -26.2, "PBEsol": -28.4, "RPBE": -23.5, "spread": 4.9}}}}, "structures": {"of": "Mo in place of Ru, with one Ru vacancy, at the interface, relaxed in r²SCAN", "cell_A": [[8.1126, 4.6838, 0.0], [-8.1126, 4.6838, 0.0], [0.0, 0.0, 25.0647]], "interface_at_z_A": 12.53, "symbols": "Si Si Si C C C Si Si Si C C C Si Si Si C C C Ru Ru Ru Ru Ru Ru Ru Ru Ru Ru Ru Ru Si Si Si C C C Si Si Si C C C Si Si Si C C C Si Si Si C C C Si Si Si C C C Si Si Si C C C Si Si Si C C C Si Si Si C C C Si Si Si C C C Ru Ru Ru Ru Ru Ru Ru Ru Ru Ru Ru Ru Ru Ru Ru Ru Ru Ru Ru Ru Ru Ru Ru Ru Ru Ru Ru Ru Ru Ru Ru Ru Ru Ru Ru Ru Ru Ru Ru Ru Ru Ru Ru Ru Ru Ru Ru Ru Ru Ru Ru Ru Ru Ru Ru Ru Ru Ru Ru Ru Ru Ru Ru Ru Ru Ru Ru Ru Ru Ru Mo", "lowest_form_A": [[2.74, 1.61, 21.24], [0.05, 0.05, 21.24], [0.04, 3.16, 21.24], [-1.76, 3.17, 21.89], [0.94, 1.61, 21.71], [3.65, 0.05, 21.92], [0.03, 6.3, 21.24], [-2.66, 4.74, 21.24], [-2.66, 7.84, 21.24], [-4.46, 7.85, 21.89], [-1.76, 6.29, 21.71], [0.94, 4.73, 21.92], [5.44, 6.3, 21.24], [2.75, 4.74, 21.24], [2.75, 7.84, 21.24], [0.94, 7.85, 21.89], [3.65, 6.29, 21.71], [6.35, 4.73, 21.92], [-0.41, 3.94, 23.75], [0.94, 1.61, 23.8], [3.64, 1.61, 23.75], [2.3, 3.95, 23.75], [-3.11, 8.63, 23.75], [-1.76, 6.29, 23.8], [0.94, 6.29, 23.75], [-0.4, 8.64, 23.75], [2.3, 8.63, 23.75], [3.65, 6.29, 23.8], [6.34, 6.29, 23.75], [5.0, 8.64, 23.75], [2.82, 1.62, 13.65], [-2.69, 4.7, 13.66], [0.02, 3.25, 13.65], [-1.74, 3.2, 14.37], [0.95, 1.62, 14.17], [3.66, 0.08, 14.38], [3.66, 0.07, 16.23], [-1.75, 3.19, 16.23], [0.95, 1.62, 16.14], [-0.83, 1.62, 16.82], [1.84, 0.07, 16.82], [1.85, 3.17, 16.8], [1.85, 3.17, 18.7], [-0.84, 1.62, 18.72], [1.84, 0.06, 18.71], [0.04, 0.04, 19.33], [0.04, 3.2, 19.33], [2.77, 1.62, 19.33], [0.11, 6.31, 13.65], [-5.34, 9.46, 13.61], [-2.66, 7.92, 13.65], [-4.46, 7.9, 14.29], [-1.75, 6.31, 14.2], [0.99, 4.75, 14.31], [0.97, 4.75, 16.2], [-4.46, 7.88, 16.19], [-1.75, 6.31, 16.16], [-3.54, 6.32, 16.81], [-0.84, 4.76, 16.81], [-0.86, 7.85, 16.83], [-0.86, 7.85, 18.72], [-3.55, 6.31, 18.71], [-0.85, 4.75, 18.71], [-2.67, 4.73, 19.32], [-2.66, 7.88, 19.33], [0.07, 6.3, 19.33], [5.54, 6.32, 13.67], [0.01, 9.36, 13.66], [2.73, 7.95, 13.67], [0.95, 7.86, 14.37], [3.68, 6.35, 14.22], [6.36, 4.75, 14.38], [6.36, 4.74, 16.23], [0.95, 7.87, 16.23], [3.66, 6.32, 16.17], [1.87, 6.31, 16.82], [4.55, 4.76, 16.82], [4.56, 7.86, 16.83], [4.55, 7.86, 18.72], [1.86, 6.3, 18.71], [4.55, 4.75, 18.71], [2.74, 4.72, 19.33], [2.74, 7.88, 19.33], [5.47, 6.3, 19.33], [0.94, 0.03, 0.77], [-0.42, 2.39, 0.77], [2.3, 2.39, 0.77], [3.64, 0.04, 0.78], [-0.42, 3.94, 2.9], [0.94, 1.6, 2.92], [3.64, 1.6, 2.9], [2.29, 3.94, 2.91], [-0.42, 2.37, 5.06], [0.93, 0.02, 5.05], [3.64, 0.03, 5.07], [2.29, 2.37, 5.04], [0.94, 1.59, 7.2], [-0.42, 3.94, 7.19], [2.28, 3.92, 7.19], [3.63, 1.59, 7.19], [-0.4, 2.37, 9.31], [0.92, 0.03, 9.31], [3.62, 0.0, 9.3], [2.27, 2.39, 9.34], [-0.41, 3.9, 11.36], [3.6, 1.54, 11.35], [-1.76, 4.71, 0.77], [-3.13, 7.07, 0.77], [-0.4, 7.07, 0.77], [0.94, 4.72, 0.77], [-3.12, 8.62, 2.9], [-1.77, 6.28, 2.92], [0.93, 6.28, 2.9], [-0.42, 8.62, 2.9], [-3.13, 7.06, 5.06], [-1.78, 4.71, 5.04], [0.93, 4.71, 5.06], [-0.42, 7.06, 5.04], [-1.78, 6.27, 7.2], [-3.15, 8.62, 7.2], [-0.43, 8.61, 7.19], [0.93, 6.27, 7.19], [-3.14, 7.05, 9.32], [-1.8, 4.72, 9.31], [0.94, 4.67, 9.31], [-0.43, 7.03, 9.31], [-1.8, 6.27, 11.53], [-3.09, 8.6, 11.36], [-0.41, 8.63, 11.36], [0.88, 6.25, 11.36], [3.65, 4.71, 0.77], [2.28, 7.07, 0.77], [5.0, 7.08, 0.77], [6.35, 4.73, 0.78], [2.29, 8.62, 2.9], [3.64, 6.28, 2.92], [6.34, 6.28, 2.9], [4.99, 8.62, 2.9], [2.28, 7.05, 5.06], [3.64, 4.71, 5.04], [6.34, 4.71, 5.07], [4.99, 7.06, 5.04], [3.63, 6.25, 7.2], [2.28, 8.61, 7.19], [4.98, 8.6, 7.2], [6.34, 6.27, 7.2], [2.29, 7.01, 9.33], [3.58, 4.7, 9.34], [6.34, 4.7, 9.3], [4.96, 7.03, 9.3], [3.58, 6.22, 11.66], [2.3, 8.56, 11.36], [5.01, 8.64, 11.36], [6.27, 6.26, 11.36], [0.92, 1.58, 11.56]], "top_of_the_easiest_route_A": [[2.74, 1.61, 21.24], [0.05, 0.05, 21.24], [0.04, 3.16, 21.24], [-1.76, 3.17, 21.89], [0.94, 1.61, 21.71], [3.65, 0.05, 21.92], [0.03, 6.3, 21.24], [-2.66, 4.74, 21.24], [-2.66, 7.84, 21.24], [-4.46, 7.85, 21.89], [-1.76, 6.29, 21.71], [0.94, 4.73, 21.92], [5.44, 6.3, 21.24], [2.75, 4.74, 21.24], [2.75, 7.84, 21.24], [0.94, 7.85, 21.89], [3.65, 6.29, 21.71], [6.35, 4.73, 21.92], [-0.41, 3.94, 23.75], [0.94, 1.61, 23.8], [3.64, 1.61, 23.75], [2.3, 3.95, 23.75], [-3.11, 8.63, 23.75], [-1.76, 6.29, 23.8], [0.94, 6.29, 23.75], [-0.4, 8.64, 23.75], [2.3, 8.63, 23.75], [3.65, 6.29, 23.8], [6.34, 6.29, 23.75], [5.0, 8.64, 23.75], [2.7, 1.77, 13.72], [-2.68, 4.73, 13.61], [0.03, 3.22, 13.74], [-1.78, 3.21, 14.35], [0.91, 1.65, 14.32], [3.62, 0.11, 14.21], [3.62, 0.09, 16.15], [-1.78, 3.21, 16.22], [0.92, 1.64, 16.22], [-0.87, 1.64, 16.84], [1.83, 0.08, 16.8], [1.83, 3.19, 16.84], [1.84, 3.18, 18.73], [-0.86, 1.63, 18.73], [1.84, 0.07, 18.71], [0.03, 0.05, 19.32], [0.03, 3.2, 19.34], [2.76, 1.62, 19.33], [0.09, 6.31, 13.63], [-5.43, 9.42, 13.64], [-2.69, 7.96, 13.66], [-4.47, 7.92, 14.36], [-1.77, 6.34, 14.19], [0.93, 4.77, 14.38], [0.93, 4.76, 16.24], [-4.48, 7.9, 16.22], [-1.77, 6.32, 16.15], [-3.57, 6.32, 16.78], [-0.88, 4.77, 16.82], [-0.86, 7.87, 16.8], [-0.86, 7.86, 18.7], [-3.56, 6.31, 18.7], [-0.87, 4.76, 18.72], [-2.68, 4.73, 19.32], [-2.68, 7.88, 19.32], [0.06, 6.3, 19.33], [5.51, 6.32, 13.65], [-0.0, 9.43, 13.66], [2.72, 7.92, 13.54], [0.96, 7.9, 14.28], [3.65, 6.33, 14.17], [6.35, 4.77, 14.38], [6.34, 4.76, 16.23], [0.94, 7.88, 16.18], [3.63, 6.33, 16.14], [1.85, 6.33, 16.81], [4.53, 4.78, 16.82], [4.52, 7.89, 16.77], [4.53, 7.87, 18.7], [1.85, 6.31, 18.71], [4.54, 4.76, 18.71], [2.73, 4.74, 19.33], [2.73, 7.88, 19.33], [5.46, 6.31, 19.33], [0.95, 0.03, 0.77], [-0.42, 2.38, 0.78], [2.31, 2.38, 0.77], [3.65, 0.04, 0.77], [-0.4, 3.93, 2.92], [0.96, 1.59, 2.92], [3.66, 1.58, 2.91], [2.3, 3.93, 2.91], [-0.4, 2.35, 5.05], [0.95, 0.01, 5.06], [3.66, 0.01, 5.06], [2.31, 2.35, 5.06], [0.98, 1.56, 7.21], [-0.39, 3.91, 7.21], [2.32, 3.87, 7.21], [3.67, 1.56, 7.21], [-0.38, 2.33, 9.32], [1.01, -0.01, 9.4], [3.66, -0.02, 9.29], [2.34, 2.24, 9.41], [0.79, 1.63, 11.58], [2.33, 3.88, 11.39], [3.22, 0.59, 11.8], [-1.75, 4.71, 0.77], [-3.12, 7.07, 0.77], [-0.4, 7.07, 0.77], [0.95, 4.72, 0.78], [-3.1, 8.61, 2.9], [-1.75, 6.27, 2.92], [0.95, 6.27, 2.9], [-0.4, 8.62, 2.9], [-3.11, 7.04, 5.04], [-1.74, 4.7, 5.06], [0.96, 4.7, 5.07], [-0.39, 7.04, 5.06], [-1.75, 6.27, 7.19], [-3.11, 8.58, 7.2], [-0.37, 8.59, 7.22], [0.96, 6.26, 7.2], [-3.12, 7.01, 9.34], [-1.76, 4.71, 9.29], [0.99, 4.68, 9.3], [-0.4, 7.0, 9.33], [-1.84, 6.26, 11.58], [-3.06, 8.62, 11.35], [0.91, 6.23, 11.36], [3.65, 4.71, 0.77], [2.29, 7.07, 0.77], [5.01, 7.07, 0.77], [6.36, 4.72, 0.78], [2.3, 8.61, 2.92], [3.66, 6.27, 2.92], [6.36, 6.27, 2.9], [5.01, 8.61, 2.9], [2.3, 7.04, 5.04], [3.66, 4.69, 5.06], [6.36, 4.69, 5.06], [5.01, 7.03, 5.06], [3.65, 6.25, 7.2], [2.32, 8.59, 7.2], [5.02, 8.57, 7.15], [6.37, 6.25, 7.19], [2.32, 7.05, 9.32], [3.65, 4.69, 9.31], [6.37, 4.67, 9.26], [4.98, 6.99, 9.29], [3.6, 6.3, 11.62], [-0.44, 8.61, 11.37], [5.14, 8.52, 11.31], [6.28, 6.2, 11.34], [-0.35, 3.94, 11.31]]}, "run_times": ["search for forms and paths on the learned potential PET-OMAD, 9 runs (155 to 156 atoms): 2 to 163 s each on 8 vCPUs (AMD EPYC, Intel Xeon).", "search for forms and paths on the learned potential PET-OMAD, 2 runs (155 to 157 atoms): 1,088 to 2,942 s each on 16 vCPUs (AMD EPYC, Intel Xeon).", "force constants on the learned potential PET-OMAD, from which DFT's optimiser starts, 10 runs (155 to 156 atoms): 20 to 77 s each on 8 vCPUs (AMD EPYC, Intel Xeon).", "r²SCAN relaxations of forms, paths and saddles in the DFT code, 12 runs (155 to 156 atoms): 12 to 110 s each on one H100.", "r²SCAN single point, with a search for lower electronic states, in the DFT code, 11 runs (155 to 156 atoms): 44 to 58 s each on one H100.", "PBEsol stresses of the perfect crystal, for its lattice, in the DFT code (2 atoms): 13 s on 16 vCPUs (AMD EPYC).", "PBEsol single point, with a search for lower electronic states, in the DFT code, 5 runs (155 to 156 atoms): 23 to 26 s each on one H100.", "RPBE stresses of the perfect crystal, for its lattice, in the DFT code (2 atoms): 13 s on 16 vCPUs (AMD EPYC).", "RPBE single point, with a search for lower electronic states, in the DFT code, 5 runs (155 to 156 atoms): 24 to 29 s each on one H100.", "r²SCAN single point, with a search for lower electronic states, in the DFT code (156 atoms): 41 s on one H200.", "PBEsol single point, with a search for lower electronic states, in the DFT code (156 atoms): 254 s on 16 vCPUs (AMD EPYC).", "RPBE single point, with a search for lower electronic states, in the DFT code (156 atoms): 266 s on 16 vCPUs (AMD EPYC).", "search for forms and paths on the learned potential PET-MAD, 8 runs (95 to 97 atoms): 3 to 3,788 s each on 8 vCPUs (AMD EPYC, Intel Xeon).", "r²SCAN relaxations of forms, paths and saddles in the DFT code, 18 runs (95 to 96 atoms): 211 to 2,832 s each on 8 vCPUs (AMD EPYC, Intel Xeon).", "r²SCAN single point, with a search for lower electronic states, in the DFT code, 11 runs (95 to 96 atoms): 617 to 3,116 s each on 8 vCPUs (AMD EPYC, Intel Xeon).", "PBEsol single point, with a search for lower electronic states, in the DFT code, 5 runs (95 to 96 atoms): 264 to 615 s each on 8 vCPUs (AMD EPYC, AMD EPYC 9755, Intel Xeon).", "RPBE single point, with a search for lower electronic states, in the DFT code, 5 runs (95 to 96 atoms): 259 to 659 s each on 8 vCPUs (AMD EPYC, Intel Xeon)."]}